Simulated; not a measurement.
{"material": "Ia-3d Y₃Al₅O₁₂(110) on Pnma SrHfO₃(001)", "family": "junctions of semiconductors and insulators", "design": {"substrate": "SrHfO3", "film": "Y3Al5O12", "fit": 1}, "method": "One abrupt interface between two stoichiometric slabs in vacuum, at 0 K, with the film strained to the substrate. Indices are on the axes of each space group's standard setting. Each crystal was relaxed beforehand in r²SCAN+rVV10 in VASP. The learned potential PET-MAD ranked its faces and endings, and with D3 chose the arrangement, and but for magnetic metals and some other magnets set the film's thinning and inner displacements and each slab's far face, which DFT holds as they are. r²SCAN+rVV10 in our DFT code (PAW, 480 eV, dipole correction) relaxed up to 6 Å on each side of the interface, and the same atoms of each slab alone, for up to three pairs of endings. The values are those of the pair with the highest work of separation less the cost of its two cuts, which is the potential's less what the bare slabs gain in DFT. That pair's bare film is then compared, by its shape, with a table, made once beforehand, of the substrates that this library's calculations relaxed for the same cut of its face. Here the most like of them lies clearly above the lowest in a cell that tiles this one, of those with no more paired anions. So the film is also started from that lowest slab, strained to fit, and relaxed and run in the same way as the search's. It ends 0.29 J/m² lower, so the work of separation, the film's bare levels and the dipole are that film's. The field that carries the film's band edges to the interface in the joined cell is still fitted with the search's own film. Band edges are those of the unstrained bulk crystals in HSE06, plus any spin–orbit shift, lined up by the atoms' potentials in each slab's middle, and followed to the interface along any field there. The spin–orbit shifts of SrHfO₃ and Y₃Al₅O₁₂ are from r²SCAN in VASP.", "check_against_measurements": {"summary": "The valence offsets were compared with published measurements on 103 pairs, whatever face was measured, and the conduction offsets on 40, many of them derived from measured gaps. They were 0.91 and 0.93 eV off (root mean square). Half of the valence offsets were within 0.38 eV, but 19 missed by over 1 eV, and the worst by 3.9 eV. Sorted afterwards, those with a face that is said to be made neutral by a partly filled plane, or with a warning of a field, did no better than predicting no change, and those with a gap of over 6 eV were about 1.2 eV off. The work and the dipole are unchecked. About a fifth of the library was added after this comparison: most of its magnets, ordered alloys and semimetals, every crystal of over 24 atoms, and those with Pr, Nd or a noble gas.", "properties": {"valence offset": {"bar": "missed, with a mean error in a change of 0.92 eV, against a bar of 0.35 and 1.76 for predicting no change", "least_change_taken_as_resolved": "0.95 eV"}, "conduction offset": {"bar": "missed, with a mean error in a change of 0.70 eV, against a bar of 0.35 and 1.42 for predicting no change", "least_change_taken_as_resolved": "0.95 eV"}}}, "warnings": ["Only those faces of Y₃Al₅O₁₂ that have small cells were tried, so it may have one of lower energy.", "Nothing tests how far the two crystals would react in time, or whether this interface could be grown. Other faces, endings or oxygen contents can give very different values."], "caution": "Some of these results are doubtful; see the notes after them.", "substrate": {"formula": "SrHfO3", "space_group": "Pnma", "lattice_lengths_A": [5.779, 8.146, 5.761], "face": "(001)", "cells_in_the_ending": 1, "outer_planes_before_relaxing": "O, O at 0.4 Å, O at 1.2 Å, Sr₂Hf₂ at 1.6 Å (the cut goes through a plane of O₂, and leaves it partly filled, with O)", "on_the_relaxed_bare_face": "each element's outermost atom lies at a depth of 0.0 Å for O, 0.9 Å for Sr and 1.0 Å for Hf", "hse06_gap_eV": 5.74, "r2scan_rvv10_gap_without_spin_orbit_coupling_eV": 4.77, "spin_orbit_coupling_included": true, "bare_ionisation_energy_eV": 7.42, "bare_electron_affinity_eV": 1.68}, "film": {"formula": "Y3Al5O12", "space_group": "Ia-3d", "lattice_lengths_A": [11.98, 11.98, 11.98], "face": "(110)", "cells_in_the_ending": 1, "outer_planes_before_relaxing": "O, YAl at 0.4 Å, O₃ at 1.0 Å, Y₂Al₂O₄ at 1.6 Å (the cut goes through a plane of O₄, and leaves it partly filled, with O)", "on_the_relaxed_bare_face": "each element's outermost atom lies at a depth of 0.0 Å for O, 0.7 Å for Y and 0.7 Å for Al", "note": "The lattice lengths are the unstrained crystal's, and the bare levels the strained film's.", "hse06_gap_eV": 6.25, "r2scan_rvv10_gap_without_spin_orbit_coupling_eV": 5.06, "spin_orbit_coupling_included": true, "bare_ionisation_energy_eV": 7.23, "bare_electron_affinity_eV": 0.98}, "fit": "1 cell of Y₃Al₅O₁₂(110) on 2 of SrHfO₃(001), with [1-11] along [110], in 94.2 Å² and 340 atoms; the film is strained by −3.5% and −3.8% in the plane and +2.6% along its normal", "values": {"valence_offset_eV": -0.82, "conduction_offset_eV": -0.32, "work_of_separation_J_per_m2": 2.24, "shortest_distance_across_A": 1.75, "interface_dipole_eV": -1.01, "alignment": "staggered (type II), with the lower conduction edge in Y₃Al₅O₁₂ and the higher valence edge in SrHfO₃"}, "standard_errors": {"valence_offset_eV": 0.23, "conduction_offset_eV": 0.23, "work_of_separation_J_per_m2": 0.07, "shortest_distance_across_A": 0.01, "interface_dipole_eV": 0.35}, "definitions": {"valence_offset_eV": "The film's valence edge less the substrate's.", "conduction_offset_eV": "The film's conduction edge less the substrate's.", "work_of_separation_J_per_m2": "The energy to part the interface into two relaxed slabs, with the film still strained.", "shortest_distance_across_A": "The shortest distance between an atom of the substrate and one of the film.", "interface_dipole_eV": "How far joining raises the film's levels against the substrate's, from where a common vacuum level puts them.", "standard_errors": "Rough allowances for tied endings or joined cells, a field in a slab, charge in r²SCAN's bands or a semimetal's gap on the k-mesh. They aren't statistical, and leave out the method's own error."}, "search": ["the learned potential PET-MAD, with D3's dispersion, relaxed 48 placings of 2 pairs of endings, and has a work of separation of 2.58 J/m² for this one, against its own bare slabs", "SrHfO₃ ends, before relaxing and in one cell of its face, in O, O at 0.4 Å, O at 1.2 Å, Sr₂Hf₂ at 1.6 Å (the cut goes through a plane of O₂, and leaves it partly filled, with O)", "Y₃Al₅O₁₂ ends, before relaxing and in one cell of its face, in O, YAl at 0.4 Å, O₃ at 1.0 Å, Y₂Al₂O₄ at 1.6 Å (the cut goes through a plane of O₄, and leaves it partly filled, with O)"], "other_endings": ["with SrHfO₃ ending in O₂, O at 0.9 Å, Sr₂Hf₂ at 1.3 Å, O at 1.7 Å, the search's own cells rank 0.01 J/m² behind in the same DFT, and that pair was taken no further", "another pair of endings ties with the first, in this ranking or in the potential's alone, so its values could have come first"], "bonding": "shortest distance across 1.75 Å (Al–O, the film's atom first); contacts within 1.17 times their covalent radii and 0.7 Å of both atoms' shortest: Al–O 3.2 per nm² at 1.75–1.83 Å, O–Hf 3.2 per nm² at 2.08–2.46 Å, Y–O 4.2 per nm² at 2.15–2.24 Å, O–Sr 9.6 per nm² at 2.43–3.04 Å", "structure": {"cell_A": [[5.779, 8.146, 0.0], [-5.779, 8.146, 0.0], [0.0, 0.0, 56.0]], "symbols": "O O O Sr Hf Hf Sr O O O O O O Sr Hf Hf Sr O O O O O O Sr Hf Hf Sr O O O O O O Sr Hf Hf Sr O O O O O O Sr Hf Hf Sr O O O O O O Sr Hf Hf Sr O O O O O O Sr Hf Hf Sr O O O O O O Sr Hf Hf Sr O O O O O O Sr Hf Hf Sr O O O O O O Sr Hf Hf Sr O O O O O O Sr Hf Hf Sr O O O O O O Sr Hf Hf Sr O O O O O O Sr Hf Hf Sr O O O O O O Sr Hf Hf Sr O O O O Y Al O O O Y Y Al Al O O O O O O O O Al Al Al Al O O O O O O O O Y Y Al Al O O O O Y Y Al Al O O O O Y Y Al Al O O O O O O O O Al Al Al Al O O O O O O O O Y Y Al Al O O O O Y Y Al Al O O O O Y Y Al Al O O O O O O O O Al Al Al Al O O O O O O O O Y Y Al Al O O O O Y Y Al Al O O O O Y Y Al Al O O O O O O O O Al Al Al Al O O O O O O O O Y Y Al Al O O O O Y Y Al Al O O O O Y Y Al Al O O O O O O O O Al Al Al Al O O O O O O O O Y Y Al Al O O O Y Al O", "substrate_atoms": 140, "positions_from_the_learned_potential_A": [[-1.94, 8.2, 6.79], [1.87, 3.99, 6.9], [0.08, 6.12, 7.48], [-2.87, 10.21, 7.81], [5.47, 8.09, 7.82], [0.22, 4.11, 7.9], [2.81, 6.14, 7.71], [-0.09, 10.18, 7.98], [-1.69, 12.46, 9.0], [4.41, 7.78, 9.4], [1.13, 4.25, 9.63], [1.47, 7.96, 9.21], [-2.93, 10.18, 10.35], [-0.06, 14.29, 10.73], [-2.91, 8.15, 10.72], [-2.85, 12.22, 10.71], [0.11, 2.03, 10.72], [2.87, 6.1, 11.11], [-1.26, 11.93, 11.99], [-1.26, 8.44, 11.99], [1.63, 3.78, 12.35], [-4.15, 8.44, 12.35], [0.08, 6.11, 13.22], [-2.75, 10.18, 13.58], [0.0, 0.0, 13.61], [0.0, 4.07, 13.61], [2.75, 6.11, 13.64], [-0.08, 10.18, 14.0], [-1.63, 12.51, 14.87], [4.15, 7.85, 14.87], [1.26, 4.36, 15.23], [1.26, 7.85, 15.23], [-2.97, 10.18, 16.1], [-0.14, 14.26, 16.46], [-2.89, 8.15, 16.49], [-2.89, 12.22, 16.49], [0.14, 2.04, 16.52], [2.97, 6.11, 16.88], [-1.26, 11.93, 17.75], [-1.26, 8.44, 17.75], [1.63, 3.78, 18.11], [-4.15, 8.44, 18.11], [0.08, 6.11, 18.98], [-2.75, 10.18, 19.34], [0.0, 0.0, 19.37], [0.0, 4.07, 19.37], [2.75, 6.11, 19.4], [-0.08, 10.18, 19.77], [-1.63, 12.51, 20.63], [4.15, 7.85, 20.63], [1.27, 4.33, 21.02], [1.26, 7.79, 20.97], [-2.94, 10.2, 21.85], [-0.13, 14.19, 22.19], [-2.91, 8.18, 22.23], [2.86, 4.06, 22.41], [0.17, 2.07, 22.28], [3.0, 6.12, 22.69], [-1.2, 11.9, 23.55], [-1.45, 8.41, 23.72], [1.55, 3.93, 23.97], [-4.38, 8.32, 23.62], [-0.06, 6.14, 24.85], [-3.32, 9.65, 26.99], [-0.05, 16.2, 24.97], [-0.11, 4.1, 25.29], [2.96, 6.23, 25.45], [0.32, 10.2, 25.7], [-1.71, 12.29, 26.48], [1.18, 7.78, 26.65], [3.83, 8.2, 6.79], [1.87, 12.14, 6.9], [0.08, 14.27, 7.48], [2.91, 10.21, 7.81], [-0.31, 8.09, 7.82], [0.22, 12.26, 7.9], [-2.97, 6.14, 7.71], [-0.09, 2.03, 7.98], [-1.69, 4.31, 9.0], [-1.37, 7.78, 9.4], [1.13, 12.4, 9.63], [-4.31, 7.96, 9.21], [2.85, 10.18, 10.35], [-0.06, 6.14, 10.73], [2.87, 8.15, 10.72], [-2.85, 4.07, 10.71], [0.11, 10.17, 10.72], [-2.9, 6.1, 11.11], [-1.26, 3.78, 11.99], [4.52, 8.44, 11.99], [1.63, 11.93, 12.35], [1.63, 8.44, 12.35], [0.08, 14.26, 13.22], [3.03, 10.18, 13.58], [0.0, 8.15, 13.61], [-0.0, 12.22, 13.61], [-3.03, 6.11, 13.64], [-0.08, 2.04, 14.0], [-1.63, 4.36, 14.87], [-1.63, 7.85, 14.87], [1.26, 12.51, 15.23], [-4.52, 7.85, 15.23], [2.81, 10.18, 16.1], [-0.14, 6.11, 16.46], [2.89, 8.15, 16.49], [2.89, 12.22, 16.49], [0.14, 10.18, 16.52], [-2.81, 6.11, 16.88], [-1.26, 3.78, 17.75], [4.52, 8.44, 17.75], [1.63, 11.93, 18.11], [1.63, 8.44, 18.11], [0.08, 14.26, 18.98], [3.03, 10.18, 19.34], [0.0, 8.15, 19.37], [-0.0, 12.22, 19.37], [-3.03, 6.11, 19.4], [-0.08, 2.04, 19.77], [-1.63, 4.36, 20.63], [-1.63, 7.85, 20.63], [1.27, 12.52, 20.98], [-4.48, 7.82, 20.92], [2.69, 10.19, 21.88], [-0.11, 6.01, 22.26], [2.88, 8.11, 22.19], [-2.89, 4.1, 22.25], [0.06, 10.23, 22.23], [-2.74, 6.12, 22.57], [-1.21, 3.75, 23.43], [4.36, 8.56, 23.52], [1.57, 12.14, 23.9], [1.49, 8.44, 23.74], [-0.34, 14.21, 24.69], [2.98, 10.32, 24.81], [0.07, 8.17, 24.99], [-0.11, 12.24, 25.2], [-2.92, 6.2, 25.03], [-0.13, 1.99, 25.65], [-2.0, 4.25, 25.86], [-4.42, 7.58, 26.32], [0.98, 14.53, 49.21], [-0.68, 5.14, 48.61], [-3.7, 5.22, 48.75], [2.86, 11.87, 49.21], [-2.82, 8.4, 48.23], [1.26, 2.37, 48.27], [-5.08, 8.32, 48.08], [-2.37, 10.43, 47.82], [0.47, 8.66, 47.54], [3.35, 10.59, 47.98], [3.84, 8.91, 47.99], [0.08, 10.23, 47.97], [0.95, 4.97, 47.43], [-2.52, 5.73, 47.54], [-0.48, 7.23, 47.63], [-1.08, 3.42, 47.36], [-1.11, 12.15, 46.9], [-0.61, 15.13, 46.84], [3.56, 7.67, 46.63], [0.67, 3.24, 46.74], [-2.27, 7.45, 46.8], [0.5, 11.47, 46.57], [2.25, 10.88, 46.6], [1.75, 8.19, 46.51], [-3.95, 7.62, 46.03], [-3.4, 11.27, 45.96], [0.24, 1.67, 45.85], [-1.72, 9.07, 45.94], [2.94, 6.05, 45.72], [1.17, 13.01, 45.76], [0.67, 6.35, 45.66], [-2.26, 4.34, 45.6], [0.55, 14.65, 45.66], [-2.24, 12.55, 45.67], [-1.65, 6.5, 45.18], [0.01, 4.26, 45.1], [0.27, 10.73, 44.93], [3.82, 8.29, 44.93], [-3.72, 9.44, 44.58], [2.05, 9.49, 44.44], [-0.83, 9.46, 44.5], [-0.81, 1.37, 44.52], [0.27, 8.21, 44.06], [3.85, 10.76, 44.06], [-1.69, 12.48, 43.96], [0.04, 14.67, 43.95], [0.61, 12.56, 43.46], [3.51, 6.43, 43.47], [0.61, 4.37, 43.47], [-2.23, 6.45, 43.51], [-2.89, 4.84, 43.43], [1.24, 5.98, 43.43], [0.24, 0.95, 43.2], [-1.89, 9.87, 43.21], [1.79, 3.18, 43.08], [-3.44, 7.64, 43.08], [2.34, 8.14, 42.54], [1.79, 10.82, 42.53], [-2.27, 3.37, 42.37], [-5.16, 7.44, 42.37], [0.62, 7.44, 42.37], [-2.27, 11.52, 42.37], [-1.1, 6.75, 42.2], [-0.55, 4.06, 42.2], [-0.55, 11.71, 41.65], [4.68, 7.25, 41.65], [1.0, 13.94, 41.53], [3.13, 5.02, 41.53], [4.11, 10.06, 41.32], [0.02, 8.9, 41.32], [0.62, 2.36, 41.27], [-2.27, 8.45, 41.27], [0.64, 10.51, 41.25], [3.49, 8.45, 41.26], [-2.86, 10.58, 40.8], [-4.57, 8.38, 40.8], [0.97, 6.67, 40.65], [-2.62, 4.15, 40.65], [-0.82, 13.56, 40.19], [-0.82, 5.41, 40.19], [2.08, 5.41, 40.19], [-3.72, 5.41, 40.19], [0.98, 4.15, 39.73], [-2.62, 6.67, 39.73], [2.93, 8.39, 39.58], [1.2, 10.58, 39.58], [0.62, 8.45, 39.11], [3.51, 10.51, 39.11], [-5.14, 8.45, 39.13], [-2.29, 10.51, 39.13], [-1.66, 8.9, 39.07], [0.01, 1.92, 39.07], [1.01, 13.17, 38.86], [3.12, 5.8, 38.86], [-0.55, 15.39, 38.73], [-1.1, 11.72, 38.73], [-1.1, 4.07, 38.19], [-0.54, 6.74, 38.19], [-2.27, 7.44, 38.02], [0.62, 11.52, 38.02], [3.51, 7.44, 38.02], [0.62, 3.37, 38.02], [-3.43, 10.82, 37.85], [-3.99, 8.14, 37.85], [1.79, 7.65, 37.3], [2.34, 11.32, 37.31], [0.23, 9.87, 37.18], [3.9, 9.09, 37.18], [-2.88, 5.99, 36.97], [1.23, 4.83, 36.97], [0.62, 14.59, 36.93], [-2.27, 12.52, 36.93], [0.6, 6.44, 36.91], [-2.25, 4.37, 36.91], [4.09, 6.5, 36.45], [0.04, 12.46, 36.45], [0.27, 2.59, 36.31], [-1.91, 8.22, 36.31], [2.07, 9.48, 35.85], [-3.71, 9.48, 35.84], [-0.84, 1.33, 35.84], [-0.81, 9.48, 35.84], [-5.51, 8.22, 35.38], [-1.92, 10.74, 35.38], [-1.68, 4.31, 35.24], [0.03, 6.51, 35.24], [0.62, 4.38, 34.76], [-2.27, 6.44, 34.76], [0.6, 12.52, 34.78], [3.53, 6.44, 34.78], [2.91, 4.83, 34.72], [1.22, 14.13, 34.72], [0.24, 9.09, 34.51], [3.89, 9.87, 34.51], [1.79, 11.32, 34.38], [2.34, 7.64, 34.38], [-3.43, 8.14, 33.84], [1.79, 2.68, 33.84], [-2.27, 11.52, 33.67], [0.62, 7.44, 33.67], [-5.16, 7.44, 33.67], [-2.27, 3.37, 33.67], [4.68, 6.75, 33.5], [-0.55, 12.21, 33.5], [-0.55, 3.55, 32.94], [-1.08, 7.25, 32.96], [1.02, 5.78, 32.79], [-2.63, 5.05, 32.88], [-1.64, 10.07, 32.64], [-0.01, 0.75, 32.6], [0.61, 10.45, 32.69], [3.54, 8.49, 32.55], [0.66, 2.35, 32.52], [-2.28, 8.46, 32.57], [2.95, 10.6, 32.03], [1.25, 8.37, 32.16], [0.95, 14.87, 31.95], [-2.62, 12.27, 31.94], [-0.84, 5.33, 31.44], [-0.85, 13.58, 31.69], [-3.67, 5.5, 31.56], [2.05, 5.36, 31.45], [0.94, 12.36, 31.35], [3.2, 6.62, 31.0], [-2.8, 8.38, 30.91], [1.2, 2.41, 30.84], [-5.13, 8.42, 30.28], [-2.26, 10.44, 30.33], [0.64, 8.36, 30.53], [3.47, 10.56, 30.31], [4.07, 8.91, 30.24], [0.08, 10.04, 30.47], [1.01, 4.97, 30.11], [-2.68, 5.72, 30.17], [-0.5, 7.15, 30.12], [-1.1, 3.56, 29.79], [-0.96, 12.27, 29.43], [-0.5, 15.0, 29.06], [3.51, 7.34, 29.32], [0.67, 3.33, 29.17], [-2.13, 7.48, 29.23], [0.58, 11.62, 29.86], [2.11, 11.13, 29.28], [1.79, 8.15, 29.24], [-3.84, 7.59, 28.74], [-3.33, 11.42, 28.66], [0.27, 1.68, 28.41], [-1.51, 9.14, 28.54], [2.9, 6.05, 28.17], [1.15, 13.12, 27.22], [0.59, 6.31, 28.23], [-2.39, 4.45, 27.98], [0.8, 14.8, 27.77], [-2.15, 12.62, 28.13], [-1.58, 6.47, 27.77], [0.29, 4.27, 27.39], [4.44, 7.97, 26.58], [1.17, 9.66, 27.7], [-0.95, 1.43, 27.19], [3.23, 10.25, 27.28]], "relaxed_positions_A": [[-1.94, 8.2, 6.79], [1.87, 3.99, 6.9], [0.08, 6.12, 7.48], [-2.87, 10.21, 7.81], [5.47, 8.09, 7.82], [0.22, 4.11, 7.9], [2.81, 6.14, 7.71], [-0.09, 10.18, 7.98], [-1.69, 12.46, 9.0], [4.41, 7.78, 9.4], [1.13, 4.25, 9.63], [1.47, 7.96, 9.21], [-2.93, 10.18, 10.35], [-0.06, 14.29, 10.73], [-2.91, 8.15, 10.72], [-2.85, 12.22, 10.71], [0.11, 2.03, 10.72], [2.87, 6.1, 11.11], [-1.26, 11.93, 11.99], [-1.26, 8.44, 11.99], [1.63, 3.78, 12.35], [-4.15, 8.44, 12.35], [0.08, 6.11, 13.22], [-2.75, 10.18, 13.58], [0.0, 0.0, 13.61], [0.0, 4.07, 13.61], [2.75, 6.11, 13.64], [-0.08, 10.18, 14.0], [-1.63, 12.51, 14.87], [4.15, 7.85, 14.87], [1.26, 4.36, 15.23], [1.26, 7.85, 15.23], [-2.97, 10.18, 16.1], [-0.14, 14.26, 16.46], [-2.89, 8.15, 16.49], [-2.89, 12.22, 16.49], [0.14, 2.04, 16.52], [2.97, 6.11, 16.88], [-1.26, 11.93, 17.75], [-1.26, 8.44, 17.75], [1.63, 3.78, 18.11], [-4.15, 8.44, 18.11], [0.08, 6.11, 18.98], [-2.75, 10.18, 19.34], [0.0, 0.0, 19.37], [0.0, 4.07, 19.37], [2.75, 6.11, 19.4], [-0.08, 10.18, 19.77], [-1.63, 12.51, 20.63], [4.15, 7.85, 20.63], [1.27, 4.32, 21.03], [1.26, 7.79, 20.97], [-2.92, 10.2, 21.85], [-0.13, 14.21, 22.18], [-2.91, 8.18, 22.23], [2.87, 4.06, 22.41], [0.18, 2.07, 22.28], [2.99, 6.12, 22.71], [-1.2, 11.91, 23.56], [-1.49, 8.4, 23.77], [1.54, 3.92, 23.97], [-4.4, 8.32, 23.6], [-0.04, 6.15, 24.86], [-3.27, 9.71, 26.93], [-0.04, 16.21, 24.97], [-0.11, 4.11, 25.28], [2.95, 6.23, 25.43], [0.32, 10.2, 25.71], [-1.71, 12.28, 26.48], [1.19, 7.79, 26.64], [3.83, 8.2, 6.79], [1.87, 12.14, 6.9], [0.08, 14.27, 7.48], [2.91, 10.21, 7.81], [-0.31, 8.09, 7.82], [0.22, 12.26, 7.9], [-2.97, 6.14, 7.71], [-0.09, 2.03, 7.98], [-1.69, 4.31, 9.0], [-1.37, 7.78, 9.4], [1.13, 12.4, 9.63], [-4.31, 7.96, 9.21], [2.85, 10.18, 10.35], [-0.06, 6.14, 10.73], [2.87, 8.15, 10.72], [-2.85, 4.07, 10.71], [0.11, 10.17, 10.72], [-2.9, 6.1, 11.11], [-1.26, 3.78, 11.99], [4.52, 8.44, 11.99], [1.63, 11.93, 12.35], [1.63, 8.44, 12.35], [0.08, 14.26, 13.22], [3.03, 10.18, 13.58], [0.0, 8.15, 13.61], [0.0, 12.22, 13.61], [-3.03, 6.11, 13.64], [-0.08, 2.04, 14.0], [-1.63, 4.36, 14.87], [-1.63, 7.85, 14.87], [1.26, 12.51, 15.23], [-4.52, 7.85, 15.23], [2.81, 10.18, 16.1], [-0.14, 6.11, 16.46], [2.89, 8.15, 16.49], [2.89, 12.22, 16.49], [0.14, 10.18, 16.52], [-2.81, 6.11, 16.88], [-1.26, 3.78, 17.75], [4.52, 8.44, 17.75], [1.63, 11.93, 18.11], [1.63, 8.44, 18.11], [0.08, 14.26, 18.98], [3.03, 10.18, 19.34], [0.0, 8.15, 19.37], [0.0, 12.22, 19.37], [-3.03, 6.11, 19.4], [-0.08, 2.04, 19.77], [-1.63, 4.36, 20.63], [-1.63, 7.85, 20.63], [1.26, 12.51, 20.99], [-4.48, 7.82, 20.92], [2.7, 10.2, 21.89], [-0.1, 6.0, 22.26], [2.87, 8.11, 22.18], [-2.88, 4.11, 22.24], [0.06, 10.26, 22.22], [-2.74, 6.13, 22.57], [-1.21, 3.75, 23.43], [4.34, 8.56, 23.54], [1.56, 12.14, 23.9], [1.47, 8.45, 23.73], [-0.33, 14.22, 24.7], [2.99, 10.32, 24.8], [0.07, 8.19, 25.0], [-0.09, 12.26, 25.21], [-2.92, 6.22, 25.04], [-0.15, 1.99, 25.64], [-2.0, 4.26, 25.85], [-4.39, 7.63, 26.31], [0.98, 14.53, 49.23], [-0.68, 5.14, 48.62], [-3.7, 5.22, 48.76], [2.86, 11.86, 49.22], [-2.82, 8.4, 48.25], [1.26, 2.37, 48.28], [-5.08, 8.31, 48.1], [-2.37, 10.43, 47.83], [0.46, 8.66, 47.55], [3.35, 10.59, 47.99], [3.84, 8.91, 48.01], [0.07, 10.23, 47.98], [0.95, 4.97, 47.45], [-2.53, 5.73, 47.55], [-0.48, 7.22, 47.64], [-1.08, 3.42, 47.37], [-1.11, 12.15, 46.91], [-0.61, 15.13, 46.85], [3.56, 7.67, 46.64], [0.67, 3.24, 46.75], [-2.28, 7.45, 46.81], [0.5, 11.46, 46.59], [2.25, 10.88, 46.61], [1.75, 8.18, 46.52], [-3.95, 7.62, 46.04], [-3.4, 11.27, 45.97], [0.24, 1.66, 45.86], [-1.72, 9.07, 45.96], [2.94, 6.05, 45.73], [1.17, 13.0, 45.77], [0.67, 6.35, 45.68], [-2.26, 4.34, 45.61], [0.55, 14.65, 45.67], [-2.24, 12.55, 45.68], [-1.65, 6.5, 45.2], [0.01, 4.26, 45.12], [0.26, 10.73, 44.94], [3.82, 8.29, 44.94], [-3.72, 9.44, 44.59], [2.05, 9.49, 44.45], [-0.83, 9.45, 44.51], [-0.81, 1.37, 44.53], [0.27, 8.2, 44.07], [3.85, 10.76, 44.07], [-1.69, 12.48, 43.97], [0.04, 14.67, 43.96], [0.61, 12.56, 43.47], [3.51, 6.43, 43.49], [0.6, 4.37, 43.48], [-2.23, 6.45, 43.52], [-2.89, 4.84, 43.44], [1.24, 5.98, 43.44], [0.24, 0.95, 43.22], [-1.89, 9.87, 43.22], [1.79, 3.18, 43.09], [-3.44, 7.64, 43.09], [2.34, 8.14, 42.55], [1.78, 10.82, 42.55], [-2.27, 3.37, 42.38], [-5.16, 7.44, 42.38], [0.62, 7.44, 42.38], [-2.27, 11.52, 42.38], [-1.11, 6.75, 42.21], [-0.55, 4.06, 42.21], [-0.55, 11.71, 41.67], [4.68, 7.25, 41.66], [1.0, 13.94, 41.54], [3.13, 5.02, 41.54], [4.11, 10.06, 41.33], [0.02, 8.9, 41.33], [0.62, 2.36, 41.29], [-2.27, 8.45, 41.29], [0.64, 10.51, 41.27], [3.49, 8.45, 41.27], [-2.86, 10.58, 40.81], [-4.57, 8.38, 40.81], [0.97, 6.67, 40.67], [-2.62, 4.14, 40.67], [-0.82, 13.55, 40.2], [-0.83, 5.41, 40.2], [2.07, 5.41, 40.21], [-3.73, 5.41, 40.21], [0.97, 4.15, 39.74], [-2.62, 6.67, 39.74], [2.93, 8.38, 39.6], [1.2, 10.57, 39.6], [0.62, 8.45, 39.12], [3.51, 10.51, 39.12], [-5.14, 8.45, 39.14], [-2.29, 10.51, 39.14], [-1.66, 8.9, 39.08], [0.01, 1.92, 39.08], [1.01, 13.16, 38.87], [3.12, 5.8, 38.87], [-0.56, 15.39, 38.75], [-1.1, 11.72, 38.75], [-1.11, 4.07, 38.2], [-0.55, 6.74, 38.2], [-2.27, 7.44, 38.03], [0.62, 11.52, 38.03], [3.51, 7.44, 38.03], [0.62, 3.37, 38.03], [-3.43, 10.82, 37.86], [-4.0, 8.14, 37.86], [1.79, 7.64, 37.32], [2.33, 11.32, 37.32], [0.23, 9.87, 37.19], [3.9, 9.09, 37.19], [-2.88, 5.99, 36.98], [1.23, 4.82, 36.98], [0.62, 14.58, 36.94], [-2.27, 12.52, 36.94], [0.6, 6.44, 36.92], [-2.25, 4.37, 36.92], [4.09, 6.5, 36.47], [0.04, 12.46, 36.47], [0.27, 2.59, 36.32], [-1.92, 8.22, 36.32], [2.06, 9.48, 35.86], [-3.72, 9.48, 35.86], [-0.84, 1.33, 35.86], [-0.82, 9.48, 35.86], [-5.52, 8.22, 35.4], [-1.92, 10.74, 35.4], [-1.68, 4.31, 35.25], [0.03, 6.51, 35.25], [0.62, 4.38, 34.78], [-2.27, 6.44, 34.78], [0.6, 12.52, 34.8], [3.53, 6.44, 34.8], [2.91, 4.83, 34.73], [1.22, 14.13, 34.73], [0.24, 9.09, 34.52], [3.89, 9.87, 34.52], [1.79, 11.32, 34.4], [2.34, 7.64, 34.4], [-3.44, 8.14, 33.85], [1.78, 2.67, 33.85], [-2.27, 11.52, 33.68], [0.62, 7.44, 33.68], [-5.16, 7.44, 33.68], [-2.27, 3.37, 33.68], [4.67, 6.75, 33.52], [-0.55, 12.21, 33.52], [-0.55, 3.54, 32.95], [-1.08, 7.25, 32.98], [1.01, 5.78, 32.8], [-2.64, 5.05, 32.89], [-1.65, 10.06, 32.65], [-0.01, 0.75, 32.61], [0.6, 10.44, 32.7], [3.54, 8.49, 32.55], [0.66, 2.35, 32.52], [-2.28, 8.45, 32.57], [2.95, 10.6, 32.04], [1.25, 8.36, 32.16], [0.95, 14.87, 31.96], [-2.62, 12.28, 31.96], [-0.84, 5.32, 31.43], [-0.85, 13.58, 31.69], [-3.67, 5.5, 31.57], [2.04, 5.36, 31.45], [0.94, 12.36, 31.37], [3.2, 6.62, 31.0], [-2.8, 8.37, 30.91], [1.2, 2.41, 30.84], [-5.12, 8.42, 30.27], [-2.26, 10.44, 30.32], [0.64, 8.36, 30.53], [3.47, 10.57, 30.31], [4.06, 8.91, 30.23], [0.08, 10.03, 30.49], [1.01, 4.97, 30.11], [-2.69, 5.7, 30.18], [-0.51, 7.15, 30.12], [-1.1, 3.57, 29.77], [-0.94, 12.26, 29.43], [-0.51, 15.01, 29.07], [3.51, 7.34, 29.31], [0.67, 3.33, 29.16], [-2.13, 7.47, 29.22], [0.58, 11.61, 29.88], [2.1, 11.14, 29.28], [1.79, 8.14, 29.24], [-3.84, 7.57, 28.74], [-3.32, 11.42, 28.66], [0.29, 1.68, 28.4], [-1.51, 9.14, 28.53], [2.9, 6.04, 28.17], [1.14, 13.16, 27.14], [0.59, 6.31, 28.21], [-2.41, 4.45, 27.96], [0.78, 14.84, 27.74], [-2.14, 12.62, 28.14], [-1.58, 6.47, 27.76], [0.31, 4.26, 27.38], [4.47, 7.95, 26.61], [1.16, 9.66, 27.7], [-0.94, 1.43, 27.2], [3.23, 10.24, 27.28]], "largest_force_eV_per_A": 0.019}, "notes_on_the_results": {"warnings": ["SrHfO₃'s bare levels, and so the dipole, are those of its partly filled plane, and may be far from a real surface's. So may the line-up, where the crystals hardly bond.", "In the slab of Y₃Al₅O₁₂, the elements' potentials have shifted from the bulk's by amounts that differ by 0.40 eV, and their mean places its edges.", "Y₃Al₅O₁₂'s bare levels, and so the dipole, are those of its partly filled plane, and may be far from a real surface's. So may the line-up, where the crystals hardly bond.", "The joined cell has rearranged, moving an atom of Sr in SrHfO₃ by 2.0 Å and an atom of O in Y₃Al₅O₁₂ by 1.2 Å, and another search could end elsewhere.", "The crystals have begun to react or mix, and the values include that. These atoms have lost at least half of their shortest bonds to their own crystal, and are bonded to the other: 1 Sr of SrHfO₃ (from O to O) and 2 O of Y₃Al₅O₁₂ (from Al to Hf).", "Alone, the slab of Y₃Al₅O₁₂ has rearranged, moving an atom of O by 2.5 Å. Its bare levels are that slab's, and the work is measured against it.", "The joined cell is the search's own, and wasn't started again from the lower bare film, so it may not be the lowest. A lower one would have a higher work, and could have another line-up and dipole.", "The comparison with measurements had each search's own bare slabs and joined cell, so it doesn't test a work that is found this way."]}, "run_times": ["structure search with the learned potential PET-MAD and D3 (340 atoms): 2,336 s on 16 vCPUs (AMD EPYC).", "r²SCAN+rVV10 potentials and edges of a bulk crystal in our DFT code, 2 runs (20 to 80 atoms): 13 s each on 16 vCPUs (AMD EPYC).", "HSE06 band edges of a bulk crystal in our DFT code, 2 runs (20 to 80 atoms): 28 to 32 s each on 60 vCPUs (AMD EPYC).", "r²SCAN+rVV10 relaxation of a slab in our DFT code, 5 runs (140 to 340 atoms): 172 to 1,375 s each on 16 vCPUs (Intel Xeon).", "r²SCAN+rVV10 single point of a slab in our DFT code, 5 runs (140 to 340 atoms): 129 to 534 s each on 16 vCPUs (AMD EPYC, Intel Xeon).", "r²SCAN+rVV10 relaxation of the film that starts from the table's slab in our DFT code (200 atoms): 265 s on 16 vCPUs (Intel Xeon).", "r²SCAN+rVV10 single point of the film that starts from the table's slab in our DFT code (200 atoms): 119 s on 16 vCPUs (Intel Xeon).", "HSE06 band edges of SrHfO₃, at listed points and over the zone, in our DFT code (20 atoms): 21 s on 16 vCPUs (AMD EPYC).", "HSE06 band edges of Y₃Al₅O₁₂, at listed points and over the zone, in our DFT code (80 atoms): 61 s on 16 vCPUs (AMD EPYC)."]}